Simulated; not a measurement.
{"subject": "Segregation of Nb to the Σ3 (111)[1-10] symmetric tilt boundary of Cu (fcc)", "series": ["Guests at the Σ3 (111)[1-10] symmetric tilt boundary of Cu (fcc), in which the guest changes", "Nb at the grain boundaries of Cu (fcc), in which the boundary changes", "Nb at the Σ3 (111)[1-10] symmetric tilt boundary of fcc metals, in which the host changes"], "method": "Plane-wave PAW r²SCAN, at a cutoff of 450 eV, with no spin–orbit coupling, zero-point energy or entropy. The periodic cell has 144 sites and one guest for every 0.66 nm² of the boundary, 8.8 Å from its images. Its size is fixed, and its second boundary, whose atoms are held, is 12.4 Å away. The learned potential PET-MAD proposed forms at the boundary from 15 starts. r²SCAN relaxed 2 of those forms, mostly the likeliest to be lowest. The perfect crystal, in a cell of 108 sites, was searched likewise. The starts had the guest both on sites and in holes, and an atom that it replaces goes to the perfect crystal. A guest beside a vacancy wasn't tried, and a large one may lie lower there. Relaxations ran to 0.015 eV/Å, looser than the program's default, on 6 k-points with a Gaussian smearing of 0.25 eV. Each energy is a single point on 35 k-points, at a smearing of 0.15 eV, with a search for lower electronic states, extrapolated to no smearing. In those the program solves a few k-points and interpolates to the rest, which isn't its default, and the search's trials take a coarser mesh. The other cells' meshes are about as dense. The other methods are such single points on r²SCAN's lowest structures, scaled to their own volume of Cu: PBEsol (360 eV, lengths × 0.9964) and RPBE (360 eV, lengths × 1.0269). Neighbours are an element's atoms up to 1.25 times as far as its nearest. A segregation energy is a form's energy less that of the guest's lowest form in the perfect crystal, so a negative one means that the boundary binds it. Whether the guest would dissolve or precipitate isn't tested.", "known_errors": "In our tests on 14 cases in metals, twice the area moved the lowest segregation energy by 0.04 eV on average (6% of the mean size, and at most 0.20 eV), and the change in the work of separation by 0.05 eV on average (5% of the mean size, and at most 0.39 eV). Harder searches on other potentials found a form over 0.05 eV lower, in the bulk or at the boundary, in none of 40 random cases, and on the faces in 1 of 40.", "lab_check": "This sort missed its lab check, of segregation energies in metals. Differences between guests' enthalpies in one metal were off by 0.43 eV, or 139% of their measured size. The median of three of our higher-energy boundaries stood for a polycrystal. Ours is the lowest site's energy at 0 K, while a measurement is made hot, and averages over many sites.", "clean_boundary": {"method": "r²SCAN", "crystal": "fcc", "sigma": 3, "disorientation_deg": 60.0, "energy_J_m2": 0.024, "excess_volume_A": -0.0, "work_of_separation_J_m2": 3.15, "roomiest_hole_radius_A": 1.79, "roomiest_hole_radius_in_the_bulk_A": 1.79, "repeat_in_coincidence_cells": 1, "found_by": "A search of 3,379 trials on interatomic potentials, ranked by the learned PET-MAD, varied the grains' slide, the boundary's number of atoms and its repeat, at the crystal's composition. r²SCAN relaxed the lowest candidates, and this is the lowest of those that ended soundly, or the simplest that ties with it."}, "in_the_perfect_crystal": [{"form": "in place of Cu", "r²SCAN": {"site_without_the_guest": {"neighbours": "12 Cu at a mean 2.53 Å", "Voronoi_volume_A3": 11.4}, "guest_to_neighbours_A": {"Cu": [2.59, 2.59, 2.59, 2.59, 2.6, 2.6, 2.6, 2.6, 2.6, 2.6, 2.6, 2.6]}, "guest_Voronoi_volume_A3": 12.4, "largest_move_of_the_host_A": 0.07, "guest_Bader_charge_e": 1.1}}], "at_the_boundary": [{"form": "in place of Cu, 2.1 Å from the plane", "such_places_per_nm2": 36.13, "r²SCAN": {"site_without_the_guest": {"neighbours": "12 Cu at a mean 2.53 Å", "Voronoi_volume_A3": 11.4}, "guest_to_neighbours_A": {"Cu": [2.59, 2.59, 2.59, 2.59, 2.59, 2.59, 2.59, 2.6, 2.6, 2.6, 2.61, 2.61]}, "guest_Voronoi_volume_A3": 12.3, "largest_move_of_the_host_A": 0.09, "guest_Bader_charge_e": 1.11, "segregation_energy_eV": -0.02}}, {"form": "in place of Cu, on the plane", "such_places_per_nm2": 18.06, "r²SCAN": {"site_without_the_guest": {"neighbours": "12 Cu at a mean 2.53 Å", "Voronoi_volume_A3": 11.4}, "guest_to_neighbours_A": {"Cu": [2.58, 2.59, 2.59, 2.59, 2.59, 2.59, 2.61, 2.61, 2.61, 2.61, 2.61, 2.61]}, "guest_Voronoi_volume_A3": 12.4, "largest_move_of_the_host_A": 0.1, "guest_Bader_charge_e": 1.12, "segregation_energy_eV": 0.05}}], "lowest_form": {"segregation_energy_eV": {"r²SCAN": -0.02, "PBEsol": -0.01, "RPBE": -0.03}, "agreement": "In r²SCAN, PBEsol and RPBE the value is within 0.05 eV of zero."}, "cohesion": {"method": "The cell is parted at the weakest cut that was found for the clean boundary (others may be as weak) by 13 Å of vacuum, with a dipole correction, and relaxed. The change in the work of separation is the guest's energy on the faces less that in its lowest form at the boundary (Rice and Wang's measure), so a positive one strengthens it and a negative one embrittles it. This is ideal brittle parting, with no plasticity, and it matters only as far as the guest gathers there. r²SCAN relaxed 2 of the potential's forms on the faces.", "lab_check": "This sort passed its lab check, of the sign of a guest's effect on cohesion in metals. Most of those measurements are loose, and the size of the change is unchecked.", "with_the_guest_in_its_lowest_form_on_or_just_under_either_face": {"form": "in place of Cu, 1.9 Å beneath the outermost plane of a face", "r²SCAN": {"site_without_the_guest": {"neighbours": "12 Cu at a mean 2.52 Å", "Voronoi_volume_A3": 11.3}, "guest_to_neighbours_A": {"Cu": [2.56, 2.56, 2.56, 2.59, 2.59, 2.59, 2.59, 2.59, 2.59, 2.68, 2.68, 2.68]}, "guest_Voronoi_volume_A3": 12.4, "largest_move_of_the_host_A": 0.22, "guest_Bader_charge_e": 1.13, "change_in_work_function_eV": -0.02, "segregation_energy_eV": -0.05}, "change_in_work_of_separation_eV_per_guest": {"r²SCAN": -0.04, "PBEsol": -0.04, "RPBE": -0.02}, "at_this_coverage": {"r²SCAN": {"J_m2": -0.01, "percent_of_the_clean_work": -0.3}}, "agreement": "In r²SCAN, PBEsol and RPBE the value is within 0.05 eV of zero."}, "with_the_guest_left_where_that_cut_finds_it": "the same form"}, "structure": {"about": "The lowest form at the boundary, relaxed in r²SCAN, in Å, from the guest outwards. The boundary is normal to z.", "cell": [[7.585, -4.379, 0.0], [7.585, 4.379, 0.0], [0.0, 0.0, 24.772]], "atoms": "Nb 0.00 0.00 0.00; Cu 1.29 -2.24 -0.01; Cu 2.59 0.00 -0.01; Cu -1.29 2.24 0.00; Cu -2.59 0.00 0.00; Cu 1.29 2.24 -0.01; Cu -1.29 -2.24 -0.01; Cu 1.29 -0.75 2.12; Cu -1.29 0.75 -2.13; Cu -1.31 -0.75 2.12; Cu -0.01 1.50 2.12; Cu 1.30 0.75 -2.13; Cu 0.00 -1.50 -2.13; Cu 0.00 -2.90 2.07; Cu 2.51 1.45 2.07; Cu -2.51 -1.45 -2.07; Cu 0.00 2.90 -2.07; Cu -2.52 1.46 2.07; Cu 2.52 -1.46 -2.07; Cu 0.00 0.00 4.15; Cu 3.79 -2.19 -0.01; Cu 0.00 4.38 -0.01; Cu -3.79 -2.19 -0.01; Cu 3.80 -0.73 2.07; Cu -3.80 0.74 -2.08; Cu -3.81 -0.73 2.07; Cu 3.81 0.74 -2.08; Cu -1.26 -0.73 -4.16; Cu 0.01 1.46 -4.16; Cu 1.27 -0.73 -4.16; Cu 1.27 2.20 4.16; Cu -1.27 -2.20 4.16; Cu 1.27 -2.20 4.16; Cu 2.54 0.00 4.16; Cu -2.54 0.01 4.16; Cu -1.27 2.20 4.16; Cu 5.06 0.00 -0.01; Cu -5.06 0.00 -0.01; Cu -2.54 1.47 -4.17; Cu 0.01 -2.95 -4.17; Cu 2.56 1.47 -4.17; Cu 5.04 1.45 2.07; Cu -5.04 -1.45 -2.08; Cu -5.05 1.46 2.07; Cu 5.05 -1.46 -2.08; Cu -3.78 -0.73 -4.14; Cu -1.26 3.64 -4.14; Cu -2.51 -2.92 -4.14; Cu 1.27 3.64 -4.14; Cu 3.79 -0.73 -4.14; Cu -3.79 -2.19 4.13; Cu 0.00 4.37 4.13; Cu 3.79 -2.19 4.13; Cu 0.01 -0.01 -6.22; Cu -1.26 0.73 6.21; Cu 0.01 -1.46 6.20; Cu 1.27 0.73 6.20; Cu 5.06 0.00 4.14; Cu -5.06 0.00 4.14; Cu 6.32 -0.71 2.07; Cu -6.32 0.71 -2.08; Cu -6.32 -0.71 2.07; Cu -5.06 1.46 -4.14; Cu 6.33 0.71 -2.08; Cu -2.52 0.00 -6.21; Cu -1.25 2.18 -6.21; Cu -1.25 -2.20 -6.21; Cu 1.28 2.18 -6.21; Cu 1.28 -2.20 -6.21; Cu 2.54 0.00 -6.21; Cu -2.52 -1.46 6.21; Cu 0.01 2.91 6.21; Cu 2.53 -1.46 6.20; Cu -2.53 2.92 6.20; Cu -3.79 0.73 6.20; Cu 3.80 0.73 6.20; Cu -3.77 -2.19 -6.22; Cu 0.01 4.36 -6.22; Cu -3.79 2.19 -6.22; Cu -5.05 -0.01 -6.21; Cu 5.07 -0.01 -6.21; Cu -5.05 -1.46 6.20; Cu -1.26 -0.73 8.26; Cu 0.01 1.46 8.26; Cu 1.27 -0.73 8.26; Cu -1.25 0.72 -8.27; Cu 0.02 -1.47 -8.27; Cu 1.28 0.72 -8.27; Cu -2.52 1.46 8.26; Cu 0.01 -2.92 8.26; Cu 2.54 1.46 8.26; Cu -2.51 -1.47 -8.27; Cu 0.02 2.91 -8.27; Cu 2.54 -1.47 -8.27; Cu -6.32 0.72 6.20; Cu 6.33 0.72 6.20; Cu -3.78 0.72 -8.27; Cu -2.51 2.91 -8.27; Cu -3.78 -0.73 8.26; Cu -1.26 3.64 8.26; Cu -2.52 -2.92 8.26; Cu 1.27 3.64 8.26; Cu 3.80 -0.73 8.26; Cu -1.25 -3.66 -8.27; Cu 3.81 0.72 -8.27; Cu -5.04 -1.47 -8.27; Cu -5.05 1.46 8.26; Cu 0.01 -0.01 10.32; Cu -6.31 0.72 -8.27; Cu -1.24 -0.74 -10.33; Cu 0.02 1.45 -10.33; Cu 1.29 -0.74 -10.33; Cu -2.52 -0.01 10.32; Cu -1.25 2.18 10.32; Cu -1.25 -2.20 10.32; Cu 1.27 2.18 10.32; Cu 2.54 0.00 10.32; Cu 1.27 -2.20 10.32; Cu -2.51 1.45 -10.33; Cu 0.02 -2.93 -10.33; Cu 2.55 1.45 -10.33; Cu -3.77 -0.74 -10.33; Cu -1.24 3.64 -10.33; Cu -2.51 -2.93 -10.33; Cu 3.81 -0.74 -10.33; Cu -3.78 2.18 10.32; Cu -3.78 -2.20 10.32; Cu 0.01 4.37 10.32; Cu -5.05 -0.01 10.32; Cu 5.07 -0.01 10.32; Cu -5.03 1.45 -10.33; Cu -6.30 -0.74 -10.33; Cu -1.25 0.72 12.38; Cu 0.02 -1.47 12.38; Cu 1.28 0.72 12.38; Cu -2.51 -1.47 12.38; Cu 0.02 2.91 12.38; Cu 2.54 -1.47 12.38; Cu -3.78 0.72 12.38; Cu -2.51 2.91 12.38; Cu -1.25 -3.66 12.38; Cu 3.81 0.72 12.38; Cu -5.04 -1.47 12.38; Cu -6.30 0.72 12.38"}, "run_times": ["relaxations with the learned potential PET-MAD, which propose the guest's sites, 3 runs (108 to 144 atoms): 145 to 212 s each on 16 vCPUs (AMD EPYC).", "r²SCAN relaxation, 6 runs (108 to 144 atoms): 95 to 904 s each on 8 vCPUs (AMD EPYC, Intel Xeon).", "r²SCAN single point, with a search for lower electronic states, in the DFT code, 4 runs (108 to 144 atoms): 354 to 921 s each on 16 vCPUs (AMD EPYC, Intel Xeon).", "PBEsol stresses of the perfect crystal, for its lattice, in the DFT code (1 atoms): 4 s on 16 vCPUs (AMD EPYC).", "PBEsol single point, with a search for lower electronic states, in the DFT code, 2 runs (108 atoms): 319 to 632 s each on 8 vCPUs (AMD EPYC, AMD EPYC 9755).", "RPBE stresses of the perfect crystal, for its lattice, in the DFT code (1 atoms): 5 s on 16 vCPUs (AMD EPYC).", "RPBE single point, with a search for lower electronic states, in the DFT code, 2 runs (108 atoms): 466 to 696 s each on 8 vCPUs (AMD EPYC, Intel Xeon).", "r²SCAN relaxation, 3 runs (144 atoms): 144 to 858 s each on 16 vCPUs (AMD EPYC, Intel Xeon).", "r²SCAN single point, with a search for lower electronic states, in the DFT code, 2 runs (144 atoms): 336 to 754 s each on 32 vCPUs (AMD EPYC, Intel Xeon).", "PBEsol single point, with a search for lower electronic states, in the DFT code, 2 runs (144 atoms): 34 to 50 s each on one H100.", "PBEsol single point, with a search for lower electronic states, in the DFT code (144 atoms): 351 s on 16 vCPUs (AMD EPYC).", "RPBE single point, with a search for lower electronic states, in the DFT code, 2 runs (144 atoms): 26 to 36 s each on one H100.", "RPBE single point, with a search for lower electronic states, in the DFT code (144 atoms): 362 s on 16 vCPUs (AMD EPYC).", "r²SCAN relaxation, 3 runs (144 atoms): 13 to 47 s each on one H100.", "r²SCAN single point, with a search for lower electronic states, in the DFT code (144 atoms): 60 s on one H100.", "PBEsol single point, with a search for lower electronic states, in the DFT code (144 atoms): 35 s on one H200.", "RPBE single point, with a search for lower electronic states, in the DFT code (144 atoms): 42 s on one H200."]}